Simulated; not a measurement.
{"formula": "Ra3Gd2MoO9", "space_group": "P-3m1", "property": "magnetic ground state among collinear orders", "method": {"name": "r²SCAN", "program": "dft", "known_error": "On compounds whose moments are Gd's in our tests, it told rightly whether a magnet has a net moment or is an antiferromagnet in 74 of 88, and gave a net moment to 14 of the 68 antiferromagnets."}, "notes": ["The moments are spins alone, and a site's is that within a sphere whose radius is about 0.4 of its atom's shortest bond.", "The values with spin–orbit coupling rest on a further run, with no atom moved and the spins started along c. All the others leave it out.", "Nearly all the compounds of Ra from which the hull is built are copies of like elements' compounds, so a missing competing phase is likelier than usual.", "The gap in r²SCAN is typically 20 to 30% too narrow, by our tests."], "caution": "Some of these results are doubtful; see the notes after them.", "structure": {"cell": {"a": 6.145, "c": 7.506}, "sites": [["Ra", "1a", 0, 0, 0], ["Ra", "2d", "1/3", "2/3", 0.323], ["Gd", "2d", "1/3", "2/3", 0.8292], ["Mo", "1b", 0, 0, 0.5], ["O", "3e", 0.5, 0, 0], ["O", "6i", 0.1491, 0.8509, 0.647]], "relaxed_in": "r²SCAN", "starting_structure": "a guess, made by putting other elements into another crystal's structure, with its cell estimated from like compounds, by learned potentials and a fit to DFT's volumes"}, "values": {"magnetic_order": "ferromagnetic", "kind_of_order_is_decided_in_this_method": false, "net_moment_μB_per_formula_unit": 14.0, "magnetisation_T": 0.66, "site_moments_μB": {"Gd": 6.8}, "with_spin_orbit": {"sizes_of_spin_moments_μB": {"Gd": 6.77}, "net_spin_moment_μB_per_formula_unit": 13.94}, "without_it_on_the_same_k_points": {"sizes_of_spin_moments_μB": {"Gd": 6.8}, "net_spin_moment_μB_per_formula_unit": 14.0}, "list_of_orders": [{"order": "parallel spins", "energy_meV_per_magnetic_atom": 0}, {"order": "spins opposed in none of the Gd–Gd pairs at 4.38 Å and all at 6.08 Å", "energy_meV_per_magnetic_atom": 0.1}, {"order": "spins opposed in all of the Gd–Gd pairs at 4.38 Å and none at 6.08 Å", "energy_meV_per_magnetic_atom": 0.1}, {"order": "spins opposed in all of the Gd–Gd pairs at 4.38 Å and all at 6.08 Å", "energy_meV_per_magnetic_atom": 0.1}]}, "ground_state": {"method": "r²SCAN", "program": "dft", "energy_above_hull_meV_per_atom": 0}, "notes_on_the_results": {"notes": ["By their coarse meshes of k-points, the list's energies can be several meV off.", "The lowest orders that were compared lie within 1 meV per magnetic atom of each other, so in this method the crystal would order only below about 10 K, if at all, unless other pairs of spins couple more strongly.", "The magnetic order is undecided, since the lowest states are too close to rank with confidence. One of them has opposed spins and no net moment, and the values are for another. The pairs that O bridges at over 140° are Gd–O–Gd at 4.38 Å (180°).", "This is the lowest state found from eight collinear starts. The list's distances and energies, per Gd, are from rougher runs with fewer k-points, on the structure relaxed from parallel spins. The gap depends on the order: in r²SCAN and on the same k-points, another state, with opposed spins and no net moment, has a gap that is 0.28 eV wider. The list leaves out further states, from +0.1 up."]}}